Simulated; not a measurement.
{"series": "Wet etching by water, helped by H₂PO₄⁻, with 3 further water molecules: Si(OH)₃ bound to another Si through O", "what_changes": "the group that leaves", "about": "These values are gathered from the members' own records, and the series may have further members that aren't given here. A pair of members is compared in the methods that have both. The methods disagree on it if two put it in opposite orders, each by more than any stated margin, and it's otherwise too close to tell if one is within that margin. Signs are counted likewise. A percentage is null where the mean size is within the margin. Agreement between methods doesn't show that they're right.", "quantities": [{"quantity": "the free-energy barrier at 25 °C, in kJ/mol, as the largest rise from the separate reactants, their complex or an intermediate", "methods_and_checks": ["Each cluster is a free molecule, whose name gives the bond that breaks after a dash, or as atoms 1 and 2 of its SMILES, and one step's rate isn't a film's etch rate. The functionals' values are def2-TZVPD single points by PySCF 2.15.1, in SMD water unless another continuum is named, on B3LYP-D4's structures, which a learned potential proposed, and with B3LYP-D4's vibrations. Any CCSD(T) is Psi4 1.11's DLPNO, with MP2's correction to the basis limit and ωB97M-V's solvation. The separate reactants are the cluster alone, and the etchant with its waters, each at 1 mol/L but for water, which is pure. Every method's barrier is along the path whose top is the lowest found by ωB97M-V, though it may start from a minimum beside that path, and every method's highest free energy is on that same path, which needn't be the lowest by the other methods. These calculations missed their check against measurements. ωB97M-V's barriers are 13 kJ/mol (17%) off on average for molecules in water, and order 49 of 53 clearly different pairs rightly, but its differences are about as far off as the measured ones are large. Against films' etch rates it's 27 kJ/mol (30%) off for Si, Ge and their compounds, and 44 (54%) too low for metals' oxides. It orders only 24 of 35 clear pairs of films rightly, and wrongly makes nitride faster than silica in dilute HF, and Ge slower than Si in H₂O₂.", "Water's own path also runs in such a bath, so a barrier above water's doesn't mean that this etchant slows the step."], "members": [{"member": "Si(OH)₃–OSiH₃", "note": "Associative.", "ωB97M-V": 57.1, "PBE0-D3(BJ)": 54.5, "r²SCAN-D4": 48.7, "LC-ωPBE-D3(BJ)": 52.9, "ωB97M-V in C-PCM": 52.7}, {"member": "Si(OH)₃–OSi(OH)₃", "note": "Associative.", "ωB97M-V": 66.7, "PBE0-D3(BJ)": 71.9, "r²SCAN-D4": 68.8, "LC-ωPBE-D3(BJ)": 64.6, "ωB97M-V in C-PCM": 69.9}], "agreement": {"margin": 4.0, "all methods": {"on_each_member's_sign": {"agree": 2, "disagree": 0}, "on_each_pair's_order": {"agree": 1, "disagree": 0}}, "PBE0-D3(BJ) against ωB97M-V": {"on_each_member's_sign": {"agree": 2, "disagree": 0}, "on_each_pair's_order": {"agree": 1, "disagree": 0}, "mean_difference": 1.3, "mean_absolute_difference_as_percent_of_the_mean_size": 6.3, "mean_absolute_difference_in_changes_between_members_as_percent_of_their_mean_size": 81.3}, "r²SCAN-D4 against ωB97M-V": {"on_each_member's_sign": {"agree": 2, "disagree": 0}, "on_each_pair's_order": {"agree": 1, "disagree": 0}, "mean_difference": -3.15, "mean_absolute_difference_as_percent_of_the_mean_size": 8.5, "mean_absolute_difference_in_changes_between_members_as_percent_of_their_mean_size": 109.4}, "LC-ωPBE-D3(BJ) against ωB97M-V": {"on_each_member's_sign": {"agree": 2, "disagree": 0}, "on_each_pair's_order": {"agree": 1, "disagree": 0}, "mean_difference": -3.15, "mean_absolute_difference_as_percent_of_the_mean_size": 5.1, "mean_absolute_difference_in_changes_between_members_as_percent_of_their_mean_size": 21.9}, "ωB97M-V in C-PCM against ωB97M-V": {"on_each_member's_sign": {"agree": 2, "disagree": 0}, "on_each_pair's_order": {"agree": 1, "disagree": 0}, "mean_difference": -0.6, "mean_absolute_difference_as_percent_of_the_mean_size": 6.1, "mean_absolute_difference_in_changes_between_members_as_percent_of_their_mean_size": 79.2}}}, {"quantity": "the path's highest free energy above the separate reactants at 25 °C, in kJ/mol", "methods_and_checks": ["Each cluster is a free molecule, whose name gives the bond that breaks after a dash, or as atoms 1 and 2 of its SMILES, and one step's rate isn't a film's etch rate. The functionals' values are def2-TZVPD single points by PySCF 2.15.1, in SMD water unless another continuum is named, on B3LYP-D4's structures, which a learned potential proposed, and with B3LYP-D4's vibrations. Any CCSD(T) is Psi4 1.11's DLPNO, with MP2's correction to the basis limit and ωB97M-V's solvation. The separate reactants are the cluster alone, and the etchant with its waters, each at 1 mol/L but for water, which is pure. Every method's barrier is along the path whose top is the lowest found by ωB97M-V, though it may start from a minimum beside that path, and every method's highest free energy is on that same path, which needn't be the lowest by the other methods. These calculations missed their check against measurements. ωB97M-V's barriers are 13 kJ/mol (17%) off on average for molecules in water, and order 49 of 53 clearly different pairs rightly, but its differences are about as far off as the measured ones are large. Against films' etch rates it's 27 kJ/mol (30%) off for Si, Ge and their compounds, and 44 (54%) too low for metals' oxides. It orders only 24 of 35 clear pairs of films rightly, and wrongly makes nitride faster than silica in dilute HF, and Ge slower than Si in H₂O₂.", "Water's own path also runs in such a bath, so a barrier above water's doesn't mean that this etchant slows the step."], "members": [{"member": "Si(OH)₃–OSiH₃", "ωB97M-V": 57.1, "PBE0-D3(BJ)": 54.5, "r²SCAN-D4": 48.7, "LC-ωPBE-D3(BJ)": 52.9, "ωB97M-V in C-PCM": 52.7}, {"member": "Si(OH)₃–OSi(OH)₃", "ωB97M-V": 52.2, "PBE0-D3(BJ)": 46.6, "r²SCAN-D4": 41.2, "LC-ωPBE-D3(BJ)": 49.3, "ωB97M-V in C-PCM": 44.6}], "agreement": {"margin": 4.0, "all methods": {"on_each_member's_sign": {"agree": 2, "disagree": 0}, "on_each_pair's_order": {"agree": 0, "disagree": 0, "too_close_to_tell": 1}}, "PBE0-D3(BJ) against ωB97M-V": {"on_each_member's_sign": {"agree": 2, "disagree": 0}, "on_each_pair's_order": {"agree": 1, "disagree": 0}, "mean_difference": -4.1, "mean_absolute_difference_as_percent_of_the_mean_size": 7.5, "mean_absolute_difference_in_changes_between_members_as_percent_of_their_mean_size": 61.2}, "r²SCAN-D4 against ωB97M-V": {"on_each_member's_sign": {"agree": 2, "disagree": 0}, "on_each_pair's_order": {"agree": 1, "disagree": 0}, "mean_difference": -9.7, "mean_absolute_difference_as_percent_of_the_mean_size": 17.7, "mean_absolute_difference_in_changes_between_members_as_percent_of_their_mean_size": 53.1}, "LC-ωPBE-D3(BJ) against ωB97M-V": {"on_each_member's_sign": {"agree": 2, "disagree": 0}, "on_each_pair's_order": {"agree": 0, "disagree": 0, "too_close_to_tell": 1}, "mean_difference": -3.55, "mean_absolute_difference_as_percent_of_the_mean_size": 6.5, "mean_absolute_difference_in_changes_between_members_as_percent_of_their_mean_size": 26.5}, "ωB97M-V in C-PCM against ωB97M-V": {"on_each_member's_sign": {"agree": 2, "disagree": 0}, "on_each_pair's_order": {"agree": 1, "disagree": 0}, "mean_difference": -6.0, "mean_absolute_difference_as_percent_of_the_mean_size": 11.0, "mean_absolute_difference_in_changes_between_members_as_percent_of_their_mean_size": 65.3}}}]}